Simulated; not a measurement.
{"formula": "BaCu5Al2", "space_group": "Immm", "property": "plasma frequency and Fermi velocity", "method": {"name": "r²SCAN", "program": "The DFT code and BoltzTraP2 26.3.1", "known_error": "In our tests on 28 metals, its plasma frequencies missed the measured ones by 13% in the median and were mostly too high, most of all in the magnets Fe and FeSn, at 1.7 and 2.6 times the measured."}, "notes": ["BoltzTraP2 interpolated the bands from 1794 irreducible k-points. The sums over the Fermi surface are at 300 K, without spin–orbit coupling. The plasma frequency is Drude's, unscreened. All electrons are taken to have one mean free path λ, which isn't calculated. Correlations that make electrons heavier are left out."], "structure": {"cell": {"a": 4.082, "b": 6.675, "c": 10.233}, "sites": [["Ba", "2a", 0, 0, 0], ["Cu", "2d", 0.5, 0, 0.5], ["Cu", "8l", 0, 0.1771, 0.3666], ["Al", "4j", 0.5, 0, 0.2635]], "relaxed_in": "r²SCAN", "starting_structure": "a guess, made by putting other elements into a known structure and scaling its cell"}, "values": {"plasma_frequency_eV": 5.22, "rms_fermi_velocity_1e5_m_per_s": 6.17, "resistivity_times_mean_free_path_1e-16_ohm_m2": 12.1, "lowest_plasma_frequency_eV": 4.02, "highest_plasma_frequency_eV": 6.13, "resistivity_times_mean_free_path_along_best_axis_1e-16_ohm_m2": 8.87, "resistivity_times_mean_free_path_along_worst_axis_1e-16_ohm_m2": 19.3}, "ground_state": {"method": "r²SCAN", "program": "dft", "energy_above_hull_meV_per_atom": 219, "magnetic_order": "none"}, "notes_on_the_results": {"notes": ["The plasma frequency is 6.13 eV along a, 5.29 along b and 4.02 along c, with a root mean square of 5.22. On their own k-mesh, these sums have 0.48 states per eV and atom at the Fermi level.", "The resistivity times λ is 8.87 × 10⁻¹⁶ Ω m² along a, 12.1 along b and 19.3 along c, with a harmonic mean of 12.1."]}, "run_times": {"this_property": ["r²SCAN single point with band energies (8 atoms, 320 k-points, bands at 98 k-points): 26 s on 4 vCPUs (Intel Xeon).", "r²SCAN single point with band energies, 7 runs (8 atoms, 320 k-points): from 12 s (bands at 320 k-points) to 29 s (bands at 897 k-points) on 16 vCPUs (Intel Xeon), summing to 2.6 min.", "BoltzTraP2, band interpolation and Boltzmann transport, 4 runs (8 atoms, 7 bands): from 7 s (98 irreducible k-points) to 19 s (1,794 irreducible k-points) on 4 vCPUs (AMD EPYC), summing to 44 s.", "Together these used 46 vCPU-minutes."]}}